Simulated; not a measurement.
{"reaction": "Ni(CH2CHCH2)Cp + Si2Cl6 → Ni(SiCl3)Cp + SiCl3CH2CHCH2", "what": "Silylation in the gas: CH2CHCH2 on Ni changes places with SiCl3 on the Si of Si2Cl6.", "abbreviations": {"Cp": "cyclopentadienyl, C5H5", "CH2CHCH2": "allyl"}, "about": "One reaction of two uncharged molecules in the gas. The first is a precursor for atomic layer or chemical vapour deposition, a fragment of one or the product of its earlier exchanges, and the other a co-reactant, etchant, by-product or radical that it may meet. Such reactions run where doses overlap, and are only analogues of those on a surface. The reaction was listed by rule, so the same pair may react faster in another way, and its molecules may never have been made. Each is taken as a monomer, though some, such as BH3 and many of Al's, dimerise. Formulas show which atoms are joined, and no multiple bonds.", "method": {"program": "PySCF 2.15.1, in Gaussian basis sets with density fitting. Elements beyond Kr have scalar-relativistic core potentials, and lighter ones no relativity.", "search": "The learned potential OrbMol-v2 searched each molecule's shapes, conformers and spins. It sought the path from random guesses with the bonds half made, and by drawing the free molecules together, and followed each saddle down on both sides. Isomers of one complex are taken to interconvert freely.", "structures": "The lowest few forms of each molecule and the lowest path's saddles were relaxed in ωB97X-D3(BJ), in def2-TZVP with def2-SVP on C and H. So were that path's intermediates, and the reactants' complex and the deepest one where the potential binds them by over 34 kJ/mol, in one whole spin. That functional also gave the harmonic vibrations (by finite differences), the dipoles, the Mayer bond orders and the Hirshfeld charges, whose free atoms are spherical, spin-restricted Hartree–Fock ones.", "energies": "Single points on those structures in def2-TZVPD, with no counterpoise correction. ωB97M-V is the main method, and each molecule has the spin that is lowest in it. Open shells are unrestricted, and so is a singlet saddle, pair's complex or molecule with a partly filled d shell, where ωB97X-D3(BJ) finds that lower. Those states were tested for stability only in that functional, from which the others start. The d⁰ molecules of Cr, Ru and Os were tested too, unless a doubt says otherwise, but are taken as open shells only where all four functionals prefer that by 8 kJ/mol or more, since exact exchange favours it. Other singlet molecules are restricted and untested. r²SCAN has no exact exchange, and usually puts barriers too low. Spin–orbit coupling is left out, but for the levels of free O, OH and halogen atoms, which are from separate first-order PBE0 runs in our DFT code.", "thermal_terms": "Ideal gases at 1 bar, of rigid rotors with unscaled harmonic vibrations, each in one conformer. The entropy of modes under about 100 cm⁻¹ is damped by Grimme's formula. All the methods share these terms.", "rates": "Transition-state theory from the free reactants over each saddle, with Eckart's tunnelling. That is in series with their meeting, as hard spheres 5 Å across, and with the products' parting, by detailed balance with such a meeting (or for a single product, with its falling apart at kT/h). They're forward rates, in the limit of high pressure, with any complex in a steady state. An error of 10 kJ/mol changes one eightfold at 300 °C. The shared entropies' error can be tenfold too, and isn't in the spread."}, "known_errors": ["Against measurements on small molecules, ωB97M-V missed three of our five marks. Its reaction enthalpies are off by 7 kJ/mol on average (8%) in 27 cases with no transition metal, which passed, and by 20 (24%) in 14 with one, which missed. Its 16 rates of abstraction are off threefold on average, which passed. Its 12 other rates are off twentyfold, and their changes between like cases by 106%, which missed. The worst are its only two of transition metals: Ti(NMe2)4 with NH3 is ten million times too slow, for no known reason, and Fe(CO)4 with H2, which changes spin, 20,000 times too fast. Its 20 activation energies are off by 7 kJ/mol (42%), which missed. In that order CCSD(T), which lacks that Ti case, is off by 6%, 16%, elevenfold, eightfold and 21%. Four more cases have no calculated rate. Nearly all the rates are of silanes and germanes, and none is of Mo, W, Ru, Rh or Ir, nor of an exchange between centres, a silylation, an addition to an oxo or a transfer of O.", "In 47 random cases with a rate, most of them small, a separate search from other random starts gave one over ten times higher in 1 (2%), by 300,000 times, and over ten times lower in 2.", "DFT refines only the potential's lowest saddle for a stage, unless that fails. "], "molecules": {"Ni(CH2CHCH2)Cp": {"spin": "singlet", "reacting_bonds": ["Ni–C 1.94 Å, order 0.55; summed over that group's 3 donor atoms, 1.96"], "charges_e": ["Ni +0.10"], "dipole_D": 0.98, "symmetry_number": 1}, "Si2Cl6": {"spin": "singlet", "reacting_bonds": ["Si–Si 2.31 Å, order 0.90"], "charges_e": ["Si +0.24"], "dipole_D": 0.0, "symmetry_number": 6}, "Ni(SiCl3)Cp": {"spin": "triplet", "other_spins_over_it_kJ_mol": {"singlet": {"ωB97M-V": 0.3, "PW6B95-D3(BJ)": -1.2, "PBE0-D3(BJ)": 8.9, "r²SCAN-D4": -21.8}}, "reacting_bonds": ["Ni–Si 2.29 Å, order 0.92"], "charges_e": ["Ni +0.21"], "dipole_D": 5.58, "symmetry_number": 1}, "SiCl3CH2CHCH2": {"spin": "singlet", "reacting_bonds": ["Si–C 1.85 Å, order 1.10"], "charges_e": ["Si +0.36"], "dipole_D": 1.86, "symmetry_number": 1}}, "reaction_enthalpy_at_298_K_kJ_mol": {"ωB97M-V": 8.8, "PW6B95-D3(BJ)": 18.7, "PBE0-D3(BJ)": 15.4, "r²SCAN-D4": 53.3, "range": "44.5 kJ/mol, 185% of their mean size", "signs": "agree"}, "of_which_zero_point_kJ_mol": -1.5, "reaction_entropy_at_298_K_J_mol_K": 58.7, "ωB97M-V_reaction_free_energy_at_1_bar_kJ_mol": {"100 °C": -12.8, "200 °C": -18.1, "300 °C": -23.3, "400 °C": -28.4}, "paths": [{"whole_spin": "singlet", "tries": 208, "path": "The lowest found. A lower one may exist.", "stages": [{"saddle_between": "the reactants' complex and an intermediate that of the reacting bonds has only the old Ni–C and the new Ni–Si, by descents in DFT", "imaginary_mode_cm-1": "109i", "enthalpy_over_the_free_reactants_at_298_K_kJ_mol": {"ωB97M-V": 127.7, "PW6B95-D3(BJ)": 113.3, "PBE0-D3(BJ)": 122.0, "r²SCAN-D4": 115.9, "range": "14.4 kJ/mol, 12% of their mean size", "signs": "agree"}, "of_which_zero_point_kJ_mol": 6.4, "entropy_at_298_K_J_mol_K": -206.0, "parting": ["Ni–C 2.04 Å, order 0.50; summed over that group's 3 donor atoms, 1.86", "Si–Si 2.56 Å, order 0.61"], "forming": ["Ni–Si 2.28 Å, order 0.61", "Si–C 3.39 Å, order 0.00"], "other_bonds_between_the_two": ["Ni–Si 2.71 Å, order 0.32"], "charge_on_the_first_reactants_atoms_e": 0.29, "structure_Å": "Ni 0.00 0.00 0.00; C -0.83 -1.51 1.16; H 0.09 -2.04 1.40; H -1.66 -2.12 0.81; C -1.09 -0.24 1.71; H -2.10 0.16 1.65; C -0.02 0.62 1.97; H 0.93 0.22 2.34; H -0.21 1.67 2.19; C 1.93 -1.55 -0.46; H 1.98 -2.63 -0.34; C 1.17 -0.86 -1.52; H 0.77 -1.35 -2.40; C 1.43 0.53 -1.39; H 1.13 1.31 -2.09; C 2.05 0.71 -0.14; H 2.34 1.68 0.29; C 2.48 -0.60 0.36; H 3.05 -0.78 1.27; Cl -2.58 2.59 1.07; Si -1.52 2.15 -0.66; Cl 0.12 3.42 -0.54; Cl -2.66 3.06 -2.11; Si -1.69 -0.26 -1.50; Cl -1.35 0.33 -3.45; Cl -1.71 -2.34 -1.84; Cl -3.68 -0.10 -0.95"}, {"saddle_between": "an intermediate that of the reacting bonds has only the old Ni–C and the new Ni–Si and the products' complex, by descents in DFT", "imaginary_mode_cm-1": "114i", "enthalpy_over_the_free_reactants_at_298_K_kJ_mol": {"ωB97M-V": 19.7, "PW6B95-D3(BJ)": 23.3, "PBE0-D3(BJ)": 30.8, "r²SCAN-D4": 36.9, "range": "17.2 kJ/mol, 62% of their mean size", "signs": "agree"}, "of_which_zero_point_kJ_mol": 3.6, "entropy_at_298_K_J_mol_K": -199.5, "parting": ["Ni–C 2.12 Å, order 0.38; summed over that group's 3 donor atoms, 0.41", "Si–Si 3.46 Å, order 0.05"], "forming": ["Ni–Si 2.21 Å, order 0.85", "Si–C 1.97 Å, order 0.76"], "other_bonds_between_the_two": ["Ni–Si 2.43 Å, order 0.40", "C–Si 2.90 Å, order 0.13"], "charge_on_the_first_reactants_atoms_e": 0.13, "structure_Å": "Ni 0.00 0.00 0.00; C -3.39 -1.11 -0.75; H -2.70 -1.46 -1.52; H -4.43 -0.96 -1.05; C -2.99 -0.85 0.49; H -3.70 -0.49 1.23; C -1.58 -1.06 0.95; H -1.01 -1.54 0.12; H -1.52 -1.86 1.71; C 1.61 -1.46 -0.23; H 1.59 -2.48 0.15; C 1.20 -1.05 -1.52; H 0.80 -1.69 -2.31; C 1.28 0.37 -1.55; H 1.07 1.01 -2.41; C 1.88 0.82 -0.30; H 2.11 1.85 -0.04; C 2.08 -0.31 0.51; H 2.49 -0.33 1.52; Cl 0.44 -1.12 3.36; Si -0.79 0.15 2.30; Cl 0.09 1.99 2.45; Cl -2.45 0.38 3.48; Si -1.15 1.73 -0.75; Cl -2.73 2.35 0.41; Cl -1.96 1.36 -2.62; Cl -0.05 3.46 -1.02"}], "lowest_complexes_found": [{"what": "the products' complex", "enthalpy_over_the_free_reactants_at_298_K_kJ_mol": {"ωB97M-V": -126.9, "PW6B95-D3(BJ)": -112.9, "PBE0-D3(BJ)": -119.5, "r²SCAN-D4": -122.6, "range": "14.0 kJ/mol, 12% of their mean size", "signs": "agree"}, "entropy_at_298_K_J_mol_K": -196.2, "parting": ["Ni–C 1.99 Å, order 0.67; summed over that group's 3 donor atoms, 1.31", "Si–Si 4.49 Å, order 0.00"], "forming": ["Ni–Si 2.18 Å, order 0.89", "Si–C 1.85 Å, order 1.11"], "charge_on_the_first_reactants_atoms_e": 0.09}, {"what": "an intermediate that of the reacting bonds has only the old Ni–C and the new Ni–Si", "enthalpy_over_the_free_reactants_at_298_K_kJ_mol": {"ωB97M-V": -26.9, "PW6B95-D3(BJ)": -23.1, "PBE0-D3(BJ)": -22.3, "r²SCAN-D4": -37.8, "range": "15.5 kJ/mol, 56% of their mean size", "signs": "agree"}, "entropy_at_298_K_J_mol_K": -190.0, "parting": ["Ni–C 1.97 Å, order 0.82; summed over that group's 3 donor atoms, 0.92", "Si–Si 3.22 Å, order 0.12"], "forming": ["Ni–Si 2.19 Å, order 0.80", "Si–C 2.85 Å, order 0.10"], "other_bonds_between_the_two": ["Ni–Si 2.20 Å, order 0.80"], "charge_on_the_first_reactants_atoms_e": 0.14}]}, {"whole_spin": "triplet", "tries": 216, "path": "The lowest that one search found. A lower one may exist.", "another_search": "Those tries were in two searches, of which the other gave a path that DFT didn't confirm whole.", "stages": [{"saddle_between": "the reactants' complex and the products' complex, by descents on the potential, whose saddle is like this one", "imaginary_mode_cm-1": "112i", "enthalpy_over_the_free_reactants_at_298_K_kJ_mol": {"ωB97M-V": 79.1, "PW6B95-D3(BJ)": 83.3, "PBE0-D3(BJ)": 84.4, "r²SCAN-D4": 132.9, "range": "53.8 kJ/mol, 57% of their mean size", "signs": "agree"}, "of_which_zero_point_kJ_mol": 0.5, "entropy_at_298_K_J_mol_K": -169.4, "parting": ["Ni–C 2.37 Å, order 0.32; summed over that group's 3 donor atoms, 0.64", "Si–Si 2.77 Å, order 0.50"], "forming": ["Ni–Si 3.40 Å, order 0.05", "Si–C 1.89 Å, order 1.03"], "other_bonds_between_the_two": ["Ni–Cl 2.32 Å, order 0.57"], "charge_on_the_first_reactants_atoms_e": 0.4, "spin_on_them": 1.93, "structure_Å": "Ni 0.00 0.00 0.00; C -1.71 -1.50 0.64; H -1.17 -2.43 0.84; H -2.30 -1.44 -0.28; C -1.79 -0.52 1.57; H -2.44 0.33 1.35; C -1.15 -0.55 2.94; H -1.29 -1.54 3.40; H -0.06 -0.37 2.88; C 1.47 -1.61 0.03; H 1.38 -2.51 0.64; C 0.98 -1.45 -1.30; H 0.44 -2.19 -1.88; C 1.31 -0.13 -1.73; H 1.06 0.32 -2.69; C 2.00 0.52 -0.67; H 2.34 1.56 -0.66; C 2.08 -0.39 0.43; H 2.53 -0.18 1.40; Cl -0.89 2.14 -0.04; Si -0.67 2.50 2.22; Cl -1.21 4.49 2.23; Cl 1.43 2.56 2.24; Si -1.84 0.80 4.07; Cl -0.56 1.90 5.26; Cl -3.59 1.73 3.48; Cl -2.65 -0.42 5.58"}]}], "rates": {"whole_spin": "triplet", "°C": [100, 200, 300, 400], "log10_rate_constant_cm3_per_molecule_and_s": {"ωB97M-V": [-26.5, -24.0, -22.4, -21.3], "PW6B95-D3(BJ)": [-27.0, -24.5, -22.8, -21.6], "PBE0-D3(BJ)": [-27.2, -24.6, -22.9, -21.7], "r²SCAN-D4": [-34.0, -30.0, -27.3, -25.4], "range": [7.5, 6.0, 4.9, 4.1]}, "ωB97M-V_log10_chance_per_collision": [-16.8, -14.4, -12.8, -11.7], "ωB97M-V_limited_at_300_°C_by": "a saddle", "ωB97M-V_tunnelling_factor_at_the_highest_saddle": [1.0, 1.0, 1.0, 1.0]}, "doubts": ["Some of these results are doubtful; see the notes after them."], "notes_on_the_results": {"doubts": ["Ni(SiCl3)Cp is lower as a singlet in r²SCAN-D4 (22 kJ/mol), but every method's values are for the triplet.", "The rate is the triplet path's, which the reactants in their lowest spins can reach only by a change of spin. That crossing wasn't calculated, and can make it far slower.", "The singlet path, which the reactants enter with no crossing, gives a log10 rate constant of -28.3 at 300 °C in ωB97M-V, which is what would remain if they never crossed on the way in.", "Only one of the two searches found the lowest saddle, and it found no other near it. So this pair's saddles are easily missed, and a far lower one may exist."]}, "run_times": ["search over shapes, conformers and spins, with the learned potential OrbMol-v2, 4 runs (8 to 19 atoms): 23 to 191 s each on 4 vCPUs (AMD EPYC, Intel Xeon).", "ωB97X-D3(BJ) relaxations and vibrations, and single points in four functionals, in PySCF, 4 runs (8 to 19 atoms): 479 to 8,596 s each on 8 vCPUs (AMD EPYC, Intel Xeon).", "search for a reaction's path, with the learned potential OrbMol-v2, 4 runs (27 atoms): 806 to 1,852 s each on 16 vCPUs (AMD EPYC, Intel Xeon).", "ωB97X-D3(BJ) saddle search and vibrations, and single points in four functionals, in PySCF, 4 runs (27 atoms): 22,579 to 39,108 s each on 32 vCPUs (AMD EPYC).", "ωB97X-D3(BJ) relaxation of a complex, its vibrations, and single points in four functionals, in PySCF, 2 runs (27 atoms): 8,449 to 11,216 s each on 32 vCPUs (AMD EPYC)."]}